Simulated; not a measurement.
{"subject": "Diffusion of H as an interstitial along the Σ3 (112)[1-10] symmetric tilt boundary of TiN (rock salt)", "series": ["Interstitials diffusing along the Σ3 (112)[1-10] symmetric tilt boundary of TiN (rock salt), in which the moving element changes", "Diffusion of H as an interstitial along grain boundaries of TiN (rock salt), in which the boundary changes"], "method": "Plane-wave PAW r²SCAN, at a cutoff of 510 eV, with no spin–orbit coupling, zero-point energy, tunnelling or entropy. The periodic cell has 240 sites and one defect, 9.5 Å from its images. Its size is fixed, as are the atoms at its second boundary, 13.4 Å away. The perfect crystal's cell has 128 sites, and meshes that are about as dense. A learned potential proposed the defect's forms and the hops between them, some of several atoms at once, within about 4.5 Å of the boundary. An optimiser of ours then relaxed on r²SCAN's forces the forms that might be lowest, and the forms and saddles of the lowest routes, aiming at 0.03 eV/Å, on 4 k-points and with a Gaussian smearing of 0.25 eV. Those runs had no spin. Each relaxed hop was traced from end to end, in steps that move no atom by more than about 0.7 Å, so a short one may have no points but its ends and its top. No frequencies were calculated. Each energy is a single point on 24 k-points, with a search for lower electronic states, extrapolated from a smearing of 0.15 eV. There the program solves a few k-points and interpolates to the rest, and the search's trials take a coarser mesh. The other methods are such single points on r²SCAN's deciding structures, on 24 k-points, scaled to their own volume of TiN: PBEsol (480 eV, lengths × 0.9931) and RPBE (480 eV, lengths × 1.01). Lengths, charges and moments are r²SCAN's. A route is a chain of hops that carries H on without end, at least partly along the named direction, and its migration barrier is its highest point over that defect's lowest form. Each migration barrier counts from the lowest state in its own cell, so where the boundary binds the mover it can have a higher one than the crystal and still carry more.", "known_errors": "In random cases without a gap, a second search, twice as hard and on another potential, changed the easiest direction's value by 0.03 eV on average (2% of the mean value), and by over 0.1 eV in 4 of 32, and the other direction's by 0.02 eV on average (1% of the mean value), and by over 0.1 eV in 3 of 32. In tests, mostly of metals' grain boundaries, a new search in a cell of about twice the area changed the easiest direction's value by 0.15 eV on average (8% of the mean value), and by over 0.1 eV in 7 of 12, and the other direction's by 0.13 eV on average (6% of the mean value), and by over 0.1 eV in 3 of 11. One ordered boundary or interface at 0 K isn't a real one, which is more disordered and has many routes.", "lab_check": "Too few measurements could be compared to pass or fail our migration barriers in conducting compounds. The mean error of r²SCAN was 1.56 eV for 3 loosely measured activation energies of guests in films of TiN (205% of their size, with all of ours too high). Such measurements disagree widely, and a film may have open gaps between its grains.", "clean_boundary": {"method": "r²SCAN", "crystal": "rock salt", "sigma": 3, "disorientation_deg": 60.0, "energy_J_m2": 2.389, "excess_volume_A": 0.42, "roomiest_hole_radius_A": 1.92, "roomiest_hole_radius_in_the_bulk_A": 1.83, "repeat_in_coincidence_cells": 1, "found_by": "A search of 555 trials on interatomic potentials, ranked by the learned PET-MAD, varied the grains' slide, the boundary's number of atoms and its repeat, at the crystal's composition. r²SCAN relaxed the lowest candidates, and this is the lowest of those that ended soundly, or the simplest that ties with it."}, "in_the_perfect_crystal": [{"defect": "H as an interstitial", "searched": {"PET-MAD": {"starts": 22, "forms": 2, "paths": 23}, "r²SCAN": {"forms": 2, "paths": 3}}, "forms": [{"form": "A", "H": {"neighbours_A": {"Ti": [1.79, 1.79, 1.79, 1.8], "N": [1.95, 1.96, 1.96, 1.96]}, "next_atom_beyond_those_A": 3.5, "Voronoi_volume_A3": 5.6, "Bader_charge_e": -0.38}, "over_the_lowest_form_eV": {"r²SCAN": 0.0}}, {"form": "B", "H": {"neighbours_A": {"N": [1.04]}, "next_atom_beyond_those_A": 1.92, "Voronoi_volume_A3": 6.2, "Bader_charge_e": 0.19}, "over_the_lowest_form_eV": {"r²SCAN": 0.12}}], "main_hops": [{"hop": 1, "between_forms": ["B", "B"], "atoms_that_move_A": [["H", 1.15]], "H_at_the_top": {"neighbours_A": {"N": [1.03]}, "next_atom_beyond_those_A": 1.82, "Voronoi_volume_A3": 6.4, "Bader_charge_e": 0.21}, "top_over_its_two_ends_eV": {"r²SCAN": [0.17, 0.17]}, "top_over_the_lowest_form_eV": {"r²SCAN": 0.29}}, {"hop": 2, "between_forms": ["B", "A"], "atoms_that_move_A": [["H", 0.84]], "H_at_the_top": {"neighbours_A": {"N": [1.34]}, "next_atom_beyond_those_A": 1.78, "Voronoi_volume_A3": 5.9, "Bader_charge_e": -0.13}, "top_over_its_two_ends_eV": {"r²SCAN": [0.32, 0.44]}, "top_over_the_lowest_form_eV": {"r²SCAN": 0.44}}], "lowest_route_in_any_direction": {"hops_in_a_repeat": 4, "repeat_A": 3.0, "highest_hop": 2, "migration_barrier_eV": {"r²SCAN": 0.44, "PBEsol": 0.32, "RPBE": 0.37}}}], "at_the_boundary": [{"defect": "H as an interstitial", "searched": {"PET-MAD": {"starts": 87, "forms": 28, "paths": 59}, "r²SCAN": {"forms": 6, "paths": 7, "further_tops_looked_at": 1}}, "forms": [{"form": "A", "H": {"height_A": 0.0, "neighbours_A": {"Ti": [1.89, 1.89, 1.96, 1.96]}, "next_atom_beyond_those_A": 2.45, "Voronoi_volume_A3": 8.6, "Bader_charge_e": -0.61}, "over_the_lowest_form_eV": {"r²SCAN": 0.0}}, {"form": "B", "H": {"height_A": 0.0, "neighbours_A": {"N": [1.04]}, "next_atom_beyond_those_A": 2.11, "Voronoi_volume_A3": 9.1, "Bader_charge_e": 0.23}, "over_the_lowest_form_eV": {"r²SCAN": 0.96}}, {"form": "C", "H": {"height_A": 0.28, "neighbours_A": {"N": [1.05]}, "next_atom_beyond_those_A": 1.6, "Voronoi_volume_A3": 7.8, "Bader_charge_e": 0.46}, "over_the_lowest_form_eV": {"r²SCAN": 1.15}}, {"form": "D", "H": {"height_A": 0.0, "neighbours_A": {"N": [1.09]}, "next_atom_beyond_those_A": 2.04, "Voronoi_volume_A3": 6.6, "Bader_charge_e": 0.13}, "over_the_lowest_form_eV": {"r²SCAN": 1.75}}, {"form": "E", "H": {"height_A": 0.87, "neighbours_A": {"N": [1.09]}, "next_atom_beyond_those_A": 1.89, "Voronoi_volume_A3": 6.9, "Bader_charge_e": 0.05}, "over_the_lowest_form_eV": {"r²SCAN": 2.07}}], "main_hops": [{"hop": 1, "between_forms": ["A", "A"], "atoms_that_move_A": [["H", 2.99]], "H_at_the_top": {"height_A": 0.0, "neighbours_A": {"Ti": [1.77, 2.13, 2.13, 2.13, 2.13], "N": [2.05, 2.08, 2.08]}, "next_atom_beyond_those_A": 3.34, "Voronoi_volume_A3": 8.1, "Bader_charge_e": -0.62}, "top_over_its_two_ends_eV": {"r²SCAN": [1.48, 1.48]}, "top_over_the_lowest_form_eV": {"r²SCAN": 1.48}}, {"hop": 2, "between_forms": ["A", "D"], "atoms_that_move_A": [["H", 2.04]], "H_at_the_top": {"height_A": 0.0, "neighbours_A": {"N": [1.39]}, "next_atom_beyond_those_A": 1.89, "Voronoi_volume_A3": 6.9, "Bader_charge_e": -0.24}, "top_over_its_two_ends_eV": {"r²SCAN": [1.93, 0.18]}, "top_over_the_lowest_form_eV": {"r²SCAN": 1.93}}, {"hop": 3, "between_forms": ["B", "D"], "atoms_that_move_A": [["H", 1.99]], "H_at_the_top": {"height_A": 0.0, "neighbours_A": {"N": [1.04]}, "next_atom_beyond_those_A": 1.84, "Voronoi_volume_A3": 8.2, "Bader_charge_e": 0.07}, "top_over_its_two_ends_eV": {"r²SCAN": [1.09, 0.3]}, "top_over_the_lowest_form_eV": {"r²SCAN": 2.05}}, {"hop": 4, "between_forms": ["A", "E"], "atoms_that_move_A": [["H", 1.45]], "H_at_the_top": {"height_A": 0.74, "neighbours_A": {"N": [1.25]}, "next_atom_beyond_those_A": 1.82, "Voronoi_volume_A3": 7.1, "Bader_charge_e": -0.17}, "top_over_its_two_ends_eV": {"r²SCAN": [2.12, 0.05]}, "top_over_the_lowest_form_eV": {"r²SCAN": 2.12}}, {"hop": 5, "between_forms": ["C", "E"], "atoms_that_move_A": [["H", 1.97]], "H_at_the_top": {"height_A": 0.58, "neighbours_A": {"N": [1.05]}, "next_atom_beyond_those_A": 1.84, "Voronoi_volume_A3": 6.9, "Bader_charge_e": 0.12}, "top_over_its_two_ends_eV": {"r²SCAN": [1.0, 0.08]}, "top_over_the_lowest_form_eV": {"r²SCAN": 2.15}}], "lowest_route_along_[1-10]": {"hops_in_a_repeat": 1, "repeat_A": {"[1-10]": 2.99, "[11-1]": 0.0}, "highest_hop": 1, "migration_barrier_eV": {"r²SCAN": 1.48, "PBEsol": 1.35, "RPBE": 1.34}}, "lowest_route_along_[11-1]": {"hops_in_a_repeat": 6, "repeat_A": {"[1-10]": 2.99, "[11-1]": 7.33}, "highest_hop": 5, "migration_barrier_eV": {"r²SCAN": 2.15, "PBEsol": 2.07, "RPBE": 1.93}}}], "result": {"in the perfect crystal": {"migration_barrier_eV": {"r²SCAN": 0.44, "PBEsol": 0.32, "RPBE": 0.37}}, "along [1-10]": {"migration_barrier_eV": {"r²SCAN": 1.48, "PBEsol": 1.35, "RPBE": 1.34}}, "along [11-1]": {"migration_barrier_eV": {"r²SCAN": 2.15, "PBEsol": 2.07, "RPBE": 1.93}}, "segregation_energy_eV_negative_if_bound": {"r²SCAN": -2.79, "PBEsol": -2.61, "RPBE": -2.56}, "easiest_top_over_the_lowest_state_in_the_perfect_crystal_eV": {"r²SCAN": -1.31, "PBEsol": -1.26, "RPBE": -1.22}, "easiest_direction_less_the_perfect_crystal_eV": {"r²SCAN": 1.05, "PBEsol": 1.03, "RPBE": 0.97}, "agreement": "The methods agree on the sign. In r²SCAN, PBEsol and RPBE the migration barrier is higher along the boundary. They span 0.08 eV, or 8% of the largest.", "with_the_segregation_energy_counted": {"about": "That difference plus the segregation energy is the change in the activation energy of the flux that this defect carries, while it's dilute and in equilibrium with the perfect crystal. A strongly bound one soon fills its sites, and then gains less. Another defect may carry more.", "easiest_direction_less_the_perfect_crystal_eV": {"r²SCAN": -1.74, "PBEsol": -1.58, "RPBE": -1.59}, "agreement": "The methods agree on the sign. In r²SCAN, PBEsol and RPBE that flux has a lower activation energy along the boundary. They span 0.16 eV, or 9% of the largest."}, "log10_rates": {"about": "The common logarithm of (kT/h) exp(−E/kT), per second, with that migration barrier as E. The prefactor is assumed, and entropies and correlation are left out, so it may be off by a few powers of ten. It's for a defect that is already there.", "at_100_C": {"easiest direction": {"r²SCAN": -7.1, "PBEsol": -5.3, "RPBE": -5.2, "spread": 1.9}, "perfect crystal": {"r²SCAN": 6.9, "PBEsol": 8.6, "RPBE": 7.9, "spread": 1.7}}, "at_400_C": {"easiest direction": {"r²SCAN": 2.1, "PBEsol": 3.0, "RPBE": 3.1, "spread": 1.0}, "perfect crystal": {"r²SCAN": 9.9, "PBEsol": 10.8, "RPBE": 10.4, "spread": 0.9}}}}, "structures": {"of": "H as an interstitial, at the boundary, relaxed in r²SCAN", "cell_A": [[5.9852, 7.3304, 0.0], [-5.9852, 7.3304, 0.0], [0.0, 0.0, 26.7566]], "boundary_at_z_A": 13.38, "symbols": "N Ti N Ti Ti N N Ti Ti N N Ti N Ti Ti N N Ti Ti N N Ti N Ti Ti N N Ti Ti N N Ti N Ti Ti N N Ti Ti N Ti N N Ti Ti N N Ti N Ti Ti N Ti N N Ti Ti N N Ti N Ti Ti N N Ti N Ti Ti N Ti N N Ti Ti N N Ti N Ti Ti N Ti N N Ti Ti N N Ti Ti N N Ti Ti N N Ti N Ti Ti N Ti N N Ti Ti N N Ti N Ti Ti N N Ti N Ti Ti N Ti N N Ti Ti N N Ti N Ti Ti N Ti N N Ti Ti N N Ti Ti N N Ti Ti N N Ti N Ti Ti N Ti N N Ti Ti N N Ti N Ti Ti N N Ti N Ti Ti N Ti N N Ti Ti N N Ti N Ti Ti N Ti N N Ti Ti N N Ti Ti N N Ti Ti N N Ti N Ti Ti N Ti N N Ti Ti N N Ti N Ti Ti N N Ti N Ti Ti N Ti N N Ti Ti N N Ti N Ti Ti N Ti N N Ti Ti N N Ti H", "lowest_form_A": [[-2.24, 7.58, 0.0], [-2.24, 11.2, 0.0], [-0.75, 12.22, 1.2], [-0.75, 8.59, 1.25], [-2.24, 13.46, 1.82], [-2.24, 9.83, 1.9], [-2.24, 9.83, 24.85], [-2.24, 13.46, 24.94], [-0.75, 8.59, 25.5], [-0.75, 12.22, 25.56], [0.75, 0.25, 0.0], [0.75, 3.87, 0.0], [2.24, 4.88, 1.2], [2.24, 1.26, 1.25], [0.75, 6.13, 1.82], [0.75, 2.5, 1.9], [0.75, 2.5, 24.85], [0.75, 6.13, 24.94], [2.24, 1.26, 25.5], [2.24, 4.88, 25.56], [0.75, 7.58, 0.0], [0.75, 11.2, 0.0], [2.24, 12.22, 1.2], [2.24, 8.59, 1.25], [0.75, 13.46, 1.82], [0.75, 9.83, 1.9], [0.75, 9.83, 24.85], [0.75, 13.46, 24.94], [2.24, 8.59, 25.5], [2.24, 12.22, 25.56], [3.74, 7.58, 0.0], [3.74, 11.2, 0.0], [5.24, 12.22, 1.2], [5.24, 8.59, 1.25], [3.74, 13.46, 1.82], [3.74, 9.83, 1.9], [3.74, 9.83, 24.85], [3.74, 13.46, 24.94], [5.24, 8.59, 25.5], [5.24, 12.22, 25.56], [-0.75, 11.0, 2.78], [-0.75, 14.65, 2.8], [-2.24, 12.24, 3.65], [-2.24, 8.56, 3.7], [-0.75, 13.46, 4.49], [-0.75, 9.78, 4.54], [-2.24, 14.66, 5.4], [-2.24, 11.0, 5.41], [-0.75, 12.23, 6.24], [-0.75, 8.56, 6.26], [-2.24, 13.43, 7.11], [-2.24, 9.76, 7.13], [-0.75, 11.0, 7.96], [-0.75, 7.33, 7.97], [-2.24, 12.21, 8.83], [-2.25, 8.53, 8.88], [-0.75, 13.43, 9.68], [-0.75, 9.75, 9.73], [-2.24, 7.34, 10.58], [-2.24, 10.99, 10.58], [-0.75, 12.16, 11.47], [-0.75, 8.52, 11.56], [-2.24, 13.4, 12.12], [-2.25, 9.78, 12.18], [-0.75, 14.41, 13.38], [-0.75, 10.79, 13.38], [-2.25, 9.78, 14.58], [-2.24, 13.4, 14.63], [-0.75, 8.52, 15.2], [-0.75, 12.16, 15.29], [-2.24, 10.99, 16.18], [-2.24, 7.34, 16.18], [-0.75, 9.75, 17.03], [-0.75, 13.43, 17.08], [-2.25, 8.53, 17.87], [-2.24, 12.21, 17.93], [-0.75, 7.33, 18.78], [-0.75, 11.0, 18.8], [-2.24, 9.76, 19.62], [-2.24, 13.42, 19.64], [-0.75, 8.56, 20.5], [-0.75, 12.23, 20.52], [-2.24, 11.0, 21.34], [-2.24, 14.66, 21.36], [-0.75, 9.78, 22.21], [-0.75, 13.46, 22.27], [-2.24, 8.56, 23.06], [-2.24, 12.24, 23.11], [-0.75, 14.65, 23.96], [-0.75, 11.0, 23.97], [2.25, 3.68, 2.78], [2.24, 7.32, 2.8], [0.75, 4.91, 3.65], [0.75, 1.23, 3.7], [2.24, 6.13, 4.49], [2.24, 2.45, 4.54], [0.75, 7.33, 5.4], [0.75, 3.67, 5.41], [2.24, 4.9, 6.24], [2.25, 1.24, 6.26], [0.75, 6.1, 7.11], [0.75, 2.43, 7.14], [2.24, 3.67, 7.96], [2.24, 0.0, 7.97], [0.75, 4.88, 8.82], [0.75, 1.2, 8.88], [2.24, 6.1, 9.68], [2.24, 2.42, 9.72], [0.75, 0.01, 10.58], [0.75, 3.65, 10.57], [2.25, 4.83, 11.44], [2.24, 1.19, 11.56], [0.75, 6.08, 12.11], [0.75, 2.44, 12.17], [2.24, 7.08, 13.38], [2.26, 3.43, 13.38], [0.75, 2.44, 14.59], [0.75, 6.08, 14.64], [2.24, 1.19, 15.19], [2.25, 4.83, 15.31], [0.75, 3.65, 16.18], [0.75, 0.01, 16.18], [2.24, 2.42, 17.03], [2.24, 6.1, 17.08], [0.75, 1.2, 17.88], [0.75, 4.88, 17.93], [2.24, -0.0, 18.78], [2.24, 3.66, 18.8], [0.75, 2.43, 19.62], [0.75, 6.1, 19.64], [2.25, 1.24, 20.5], [2.24, 4.9, 20.52], [0.75, 3.66, 21.35], [0.75, 7.33, 21.36], [2.24, 2.45, 22.21], [2.24, 6.13, 22.27], [0.75, 1.23, 23.06], [0.75, 4.91, 23.11], [2.24, 7.32, 23.96], [2.25, 3.67, 23.97], [2.25, 11.0, 2.78], [2.24, 14.65, 2.8], [0.75, 12.24, 3.65], [0.75, 8.56, 3.7], [2.24, 13.46, 4.49], [2.24, 9.78, 4.54], [0.75, 14.66, 5.4], [0.75, 11.0, 5.41], [2.24, 12.23, 6.24], [2.24, 8.56, 6.26], [0.75, 13.43, 7.12], [0.75, 9.76, 7.13], [2.24, 11.0, 7.96], [2.24, 7.33, 7.97], [0.75, 12.21, 8.83], [0.75, 8.54, 8.89], [2.24, 13.43, 9.68], [2.24, 9.75, 9.73], [0.75, 7.35, 10.56], [0.75, 10.99, 10.59], [2.24, 12.16, 11.47], [2.24, 8.52, 11.56], [0.75, 13.4, 12.12], [0.75, 9.78, 12.18], [2.24, 14.41, 13.38], [2.25, 10.79, 13.38], [0.75, 9.77, 14.58], [0.75, 13.4, 14.63], [2.24, 8.52, 15.2], [2.24, 12.16, 15.29], [0.75, 10.99, 16.16], [0.75, 7.35, 16.19], [2.24, 9.75, 17.03], [2.24, 13.43, 17.08], [0.75, 8.54, 17.87], [0.75, 12.21, 17.93], [2.24, 7.33, 18.78], [2.24, 11.0, 18.8], [0.75, 9.76, 19.62], [0.75, 13.43, 19.64], [2.25, 8.56, 20.5], [2.24, 12.23, 20.52], [0.75, 11.0, 21.34], [0.75, 14.66, 21.36], [2.24, 9.78, 22.21], [2.25, 13.46, 22.27], [0.75, 8.56, 23.06], [0.75, 12.24, 23.11], [2.24, 14.65, 23.96], [2.25, 11.0, 23.97], [5.24, 11.0, 2.78], [5.24, 14.65, 2.8], [3.74, 12.24, 3.65], [3.74, 8.56, 3.7], [5.24, 13.46, 4.49], [5.24, 9.78, 4.54], [3.74, 14.66, 5.4], [3.74, 11.0, 5.41], [5.24, 12.23, 6.24], [5.24, 8.57, 6.26], [3.74, 13.43, 7.12], [3.74, 9.76, 7.13], [5.24, 11.0, 7.96], [5.24, 7.33, 7.97], [3.74, 12.21, 8.83], [3.74, 8.53, 8.88], [5.24, 13.44, 9.68], [5.24, 9.75, 9.72], [3.74, 7.34, 10.58], [3.73, 10.99, 10.58], [5.23, 12.16, 11.44], [5.24, 8.52, 11.56], [3.74, 13.4, 12.12], [3.74, 9.78, 12.18], [5.24, 14.41, 13.38], [5.22, 10.76, 13.38], [3.74, 9.78, 14.58], [3.74, 13.4, 14.63], [5.24, 8.52, 15.19], [5.23, 12.16, 15.31], [3.73, 10.98, 16.18], [3.74, 7.34, 16.18], [5.24, 9.75, 17.03], [5.24, 13.43, 17.08], [3.74, 8.53, 17.87], [3.74, 12.21, 17.93], [5.24, 7.33, 18.78], [5.24, 11.0, 18.8], [3.74, 9.76, 19.62], [3.74, 13.42, 19.64], [5.24, 8.56, 20.5], [5.24, 12.23, 20.52], [3.74, 11.0, 21.34], [3.74, 14.66, 21.36], [5.24, 9.78, 22.21], [5.24, 13.46, 22.27], [3.74, 8.56, 23.06], [3.74, 12.24, 23.11], [5.24, 14.65, 23.96], [5.24, 11.0, 23.97], [0.75, 4.68, 13.38]], "top_of_the_easiest_route_A": [[-2.24, 7.58, 0.0], [-2.24, 11.2, 0.0], [-0.75, 12.22, 1.2], [-0.75, 8.59, 1.25], [-2.24, 13.46, 1.82], [-2.24, 9.83, 1.9], [-2.24, 9.83, 24.85], [-2.24, 13.46, 24.94], [-0.75, 8.59, 25.5], [-0.75, 12.22, 25.56], [0.75, 0.25, 0.0], [0.75, 3.87, 0.0], [2.24, 4.88, 1.2], [2.24, 1.26, 1.25], [0.75, 6.13, 1.82], [0.75, 2.5, 1.9], [0.75, 2.5, 24.85], [0.75, 6.13, 24.94], [2.24, 1.26, 25.5], [2.24, 4.88, 25.56], [0.75, 7.58, 0.0], [0.75, 11.2, 0.0], [2.24, 12.22, 1.2], [2.24, 8.59, 1.25], [0.75, 13.46, 1.82], [0.75, 9.83, 1.9], [0.75, 9.83, 24.85], [0.75, 13.46, 24.94], [2.24, 8.59, 25.5], [2.24, 12.22, 25.56], [3.74, 7.58, 0.0], [3.74, 11.2, 0.0], [5.24, 12.22, 1.2], [5.24, 8.59, 1.25], [3.74, 13.46, 1.82], [3.74, 9.83, 1.9], [3.74, 9.83, 24.85], [3.74, 13.46, 24.94], [5.24, 8.59, 25.5], [5.24, 12.22, 25.56], [-0.75, 11.0, 2.78], [-0.75, 14.65, 2.8], [-2.24, 12.24, 3.65], [-2.24, 8.56, 3.7], [-0.75, 13.46, 4.49], [-0.75, 9.78, 4.54], [-2.24, 14.66, 5.4], [-2.24, 11.0, 5.41], [-0.75, 12.23, 6.24], [-0.75, 8.57, 6.26], [-2.24, 13.43, 7.11], [-2.24, 9.76, 7.13], [-0.75, 10.99, 7.96], [-0.75, 7.33, 7.97], [-2.24, 12.21, 8.82], [-2.24, 8.53, 8.88], [-0.75, 13.43, 9.68], [-0.75, 9.75, 9.72], [-2.24, 7.34, 10.58], [-2.24, 10.99, 10.58], [-0.75, 12.16, 11.47], [-0.75, 8.52, 11.56], [-2.26, 13.39, 12.12], [-2.24, 9.77, 12.17], [-0.75, 14.4, 13.38], [-0.74, 10.78, 13.38], [-2.24, 9.77, 14.59], [-2.26, 13.39, 14.63], [-0.75, 8.52, 15.2], [-0.75, 12.16, 15.29], [-2.24, 10.99, 16.18], [-2.24, 7.34, 16.18], [-0.75, 9.75, 17.03], [-0.75, 13.43, 17.08], [-2.24, 8.53, 17.88], [-2.24, 12.21, 17.94], [-0.75, 7.33, 18.78], [-0.75, 10.99, 18.8], [-2.24, 9.76, 19.62], [-2.24, 13.43, 19.65], [-0.75, 8.57, 20.5], [-0.75, 12.23, 20.52], [-2.24, 11.0, 21.35], [-2.24, 14.66, 21.36], [-0.75, 9.78, 22.21], [-0.75, 13.46, 22.27], [-2.24, 8.56, 23.06], [-2.24, 12.24, 23.11], [-0.75, 14.65, 23.96], [-0.75, 11.0, 23.97], [2.25, 3.68, 2.78], [2.24, 7.32, 2.8], [0.75, 4.91, 3.65], [0.75, 1.23, 3.69], [2.24, 6.13, 4.49], [2.24, 2.45, 4.54], [0.75, 7.33, 5.4], [0.75, 3.67, 5.41], [2.24, 4.9, 6.23], [2.24, 1.24, 6.26], [0.74, 6.1, 7.11], [0.75, 2.43, 7.13], [2.24, 3.66, 7.95], [2.24, 0.0, 7.97], [0.75, 4.88, 8.82], [0.74, 1.2, 8.88], [2.24, 6.12, 9.65], [2.24, 2.41, 9.72], [0.74, 0.01, 10.58], [0.74, 3.66, 10.58], [2.24, 4.84, 11.32], [2.24, 1.19, 11.55], [0.77, 6.06, 12.12], [0.75, 2.44, 12.17], [2.24, 7.22, 13.38], [2.24, 3.41, 13.38], [0.75, 2.44, 14.59], [0.77, 6.06, 14.63], [2.24, 1.19, 15.21], [2.24, 4.84, 15.43], [0.74, 3.66, 16.18], [0.74, 0.01, 16.18], [2.24, 2.41, 17.04], [2.24, 6.11, 17.1], [0.74, 1.2, 17.88], [0.75, 4.88, 17.94], [2.24, -0.0, 18.78], [2.24, 3.66, 18.8], [0.75, 2.43, 19.62], [0.74, 6.1, 19.65], [2.25, 1.24, 20.5], [2.24, 4.9, 20.52], [0.75, 3.66, 21.35], [0.75, 7.33, 21.36], [2.24, 2.45, 22.21], [2.24, 6.13, 22.27], [0.75, 1.23, 23.06], [0.75, 4.91, 23.11], [2.24, 7.32, 23.96], [2.25, 3.67, 23.98], [2.25, 11.0, 2.78], [2.24, 14.65, 2.8], [0.75, 12.24, 3.65], [0.75, 8.56, 3.69], [2.24, 13.46, 4.49], [2.24, 9.78, 4.54], [0.75, 14.66, 5.4], [0.75, 11.0, 5.41], [2.24, 12.23, 6.24], [2.24, 8.56, 6.26], [0.75, 13.43, 7.11], [0.75, 9.77, 7.13], [2.24, 11.0, 7.96], [2.24, 7.34, 7.96], [0.75, 12.21, 8.83], [0.75, 8.54, 8.88], [2.24, 13.43, 9.68], [2.24, 9.76, 9.72], [0.75, 7.35, 10.58], [0.75, 10.99, 10.59], [2.24, 12.16, 11.47], [2.24, 8.53, 11.59], [0.74, 13.4, 12.13], [0.75, 9.78, 12.18], [2.24, 14.41, 13.38], [2.24, 10.81, 13.38], [0.75, 9.78, 14.58], [0.74, 13.4, 14.63], [2.24, 8.52, 15.16], [2.24, 12.16, 15.28], [0.75, 10.98, 16.17], [0.75, 7.35, 16.18], [2.24, 9.76, 17.03], [2.24, 13.43, 17.08], [0.75, 8.54, 17.88], [0.75, 12.21, 17.93], [2.24, 7.34, 18.79], [2.24, 11.0, 18.8], [0.75, 9.77, 19.62], [0.75, 13.43, 19.64], [2.25, 8.56, 20.5], [2.24, 12.23, 20.52], [0.75, 11.0, 21.35], [0.75, 14.66, 21.36], [2.24, 9.78, 22.21], [2.24, 13.46, 22.27], [0.75, 8.56, 23.06], [0.75, 12.24, 23.11], [2.24, 14.65, 23.96], [2.25, 11.0, 23.98], [5.24, 11.0, 2.78], [5.24, 14.65, 2.8], [3.74, 12.24, 3.65], [3.74, 8.56, 3.69], [5.24, 13.46, 4.49], [5.24, 9.78, 4.54], [3.74, 14.66, 5.4], [3.74, 11.0, 5.41], [5.24, 12.23, 6.24], [5.24, 8.57, 6.26], [3.74, 13.43, 7.11], [3.74, 9.77, 7.13], [5.23, 10.99, 7.96], [5.24, 7.33, 7.97], [3.74, 12.21, 8.83], [3.74, 8.54, 8.88], [5.24, 13.43, 9.68], [5.24, 9.75, 9.72], [3.74, 7.35, 10.58], [3.74, 10.99, 10.59], [5.24, 12.16, 11.47], [5.23, 8.52, 11.56], [3.75, 13.4, 12.13], [3.74, 9.78, 12.18], [5.24, 14.4, 13.38], [5.23, 10.78, 13.38], [3.74, 9.78, 14.58], [3.75, 13.4, 14.63], [5.23, 8.51, 15.2], [5.24, 12.16, 15.29], [3.74, 10.98, 16.17], [3.74, 7.35, 16.18], [5.24, 9.75, 17.03], [5.24, 13.43, 17.08], [3.74, 8.54, 17.88], [3.74, 12.21, 17.93], [5.24, 7.33, 18.78], [5.23, 10.99, 18.8], [3.74, 9.77, 19.62], [3.74, 13.43, 19.64], [5.24, 8.57, 20.5], [5.24, 12.23, 20.52], [3.74, 11.0, 21.34], [3.74, 14.66, 21.36], [5.24, 9.78, 22.21], [5.24, 13.46, 22.27], [3.74, 8.56, 23.06], [3.74, 12.24, 23.11], [5.24, 14.65, 23.96], [5.24, 11.0, 23.98], [2.24, 5.18, 13.38]]}, "run_times": ["search for forms and paths on the learned potential PET-MAD, 2 runs (129 to 241 atoms): 78 to 4,917 s each on 16 vCPUs (AMD EPYC).", "r²SCAN relaxations of forms, paths and saddles in the DFT code, 15 runs (241 atoms): 163 to 1,198 s each on 16 vCPUs (AMD EPYC, Intel Xeon).", "search for forms and paths on the learned potential PET-MAD, 12 runs (129 to 241 atoms): 2 to 846 s each on 8 vCPUs (AMD EPYC, Intel Xeon).", "r²SCAN single point, with a search for lower electronic states, in the DFT code, 14 runs (129 to 241 atoms): 26 to 59 s each on one H200.", "PBEsol stresses of the perfect crystal, for its lattice, in the DFT code (2 atoms): 5 s on 16 vCPUs (AMD EPYC).", "PBEsol single point, with a search for lower electronic states, in the DFT code, 4 runs (241 atoms): 32 to 35 s each on one H200.", "RPBE stresses of the perfect crystal, for its lattice, in the DFT code (2 atoms): 5 s on 16 vCPUs (AMD EPYC).", "RPBE single point, with a search for lower electronic states, in the DFT code, 4 runs (241 atoms): 29 to 34 s each on one H200.", "r²SCAN single point, with a search for lower electronic states, in the DFT code, in which at least one calculation stopped for want of memory (240 atoms): 1,612 s on 16 vCPUs (AMD EPYC).", "PBEsol single point, with a search for lower electronic states, in the DFT code, 3 runs (128 to 240 atoms): 151 to 1,224 s each on 16 vCPUs (AMD EPYC).", "RPBE single point, with a search for lower electronic states, in the DFT code, 3 runs (128 to 240 atoms): 141 to 1,173 s each on 16 vCPUs (AMD EPYC, Intel Xeon).", "r²SCAN relaxations of forms, paths and saddles in the DFT code, 7 runs (129 atoms): 124 to 2,370 s each on 8 vCPUs (AMD EPYC, Intel Xeon).", "r²SCAN relaxations of forms, paths and saddles in the DFT code (129 atoms): 1,883 s on 32 vCPUs (Intel Xeon).", "r²SCAN single point, with a search for lower electronic states, in the DFT code (129 atoms): 29 s on one H100.", "PBEsol single point, with a search for lower electronic states, in the DFT code (129 atoms): 19 s on one H100.", "RPBE single point, with a search for lower electronic states, in the DFT code (129 atoms): 19 s on one H100.", "r²SCAN single point, with a search for lower electronic states, in the DFT code (128 atoms): 316 s on 16 vCPUs (AMD EPYC)."]}